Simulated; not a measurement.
{"formula": "Fr3BeCl5", "space_group": "I4/mcm", "property": "relaxed structure and formation energy", "method": {"name": "r²SCAN+rVV10", "program": "dft", "known_error": "On compounds with a large volume per atom in our tests, it missed measured formation enthalpies by 0.06 eV per atom and volumes by 1.7% on average."}, "notes": ["A learned potential took the relaxation's first steps, and DFT finished it. No distortion of lower symmetry was looked for, except any that an order of spins or orbitals brings, so the crystal may be unstable against one.", "The values with spin–orbit coupling rest on a further run, with no atom moved. All the others leave it out.", "The hull is built from a list of measured and predicted phases of these elements, in the same method. Most of those were relaxed by a learned potential and then loosely by DFT, which in a few left the potential's cell as it was.", "A label such as Fr1 counts that element's sites, in the structure's order.", "The formation energy is relative to bcc Fr (a calculated form, as the solid has never been made), hcp Be and Cl₂ molecules.", "Our list of phases has no other structure of this formula, so none was compared.", "Nearly all the compounds of Fr from which the hull is built are copies of like elements' compounds, so a missing competing phase is likelier than usual.", "Francium has no stable isotope, so this crystal is radioactive.", "The gap of a halide in r²SCAN+rVV10 is typically 25 to 35% too narrow, by our tests."], "structure": {"cell": {"a": 9.252, "c": 14.018}, "sites": [["Fr", "4a", 0, 0, 0.25], ["Fr", "8h", 0.1678, 0.6678, 0], ["Be", "4b", 0, 0.5, 0.25], ["Cl", "4c", 0, 0, 0], ["Cl", "16l", 0.128, 0.628, 0.3327]], "relaxed_in": "r²SCAN+rVV10", "before_relaxation": {"source": "a guess, made by putting other elements into another crystal's structure, with its cell estimated from like compounds, by learned potentials and a fit to DFT's volumes", "space_group": "I4/mcm", "cell": {"a": 9.303, "c": 14.353}, "sites": [["Fr", "4a", 0, 0, 0.25], ["Fr", "8h", 0.1674, 0.6674, 0], ["Be", "4b", 0, 0.5, 0.25], ["Cl", "4c", 0, 0, 0], ["Cl", "16l", 0.1283, 0.6283, 0.3339]]}}, "values": {"formation_energy_eV_per_atom": -2.165, "energy_above_hull_meV_per_atom": 5, "band_gap_eV": 5.37, "gap_is_direct": true, "least_direct_gap_eV": 5.37, "density_g_per_cm3": 4.73, "volume_Å3_per_atom": 33.33, "magnetic_order": "none", "formation_energy_with_spin_orbit_eV_per_atom": -2.165, "band_gap_with_spin_orbit_eV": 5.28, "least_direct_gap_with_spin_orbit_eV": 5.28, "dimensions_of_bonding": 3, "is_polar": false, "nearest_neighbours_Å": {"Be–Cl": 2.04, "Fr–Cl": 3.44}, "neighbours": {"Fr1": "10 Cl (2 at 3.50 and 8 at 3.82 Å)", "Fr2": "8 Cl (2 at 3.44, 2 at 3.55 and 4 at 3.62 Å)", "Be": "4 Cl at 2.04 Å [BeCl₄ tetrahedron]", "Cl1": "6 Fr (4 at 3.44 and 2 at 3.50 Å)", "Cl2": "1 Be at 2.04 Å and 5 Fr (1 at 3.55, 2 at 3.62 and 2 at 3.82 Å)"}, "lowest_mixture_of_other_formulas": [{"formula": "Fr2BeCl4", "space_group": "Pnma", "share_of_atoms": 0.778, "formation_energy_eV_per_atom": -2.143, "structure_is_by_analogy": true}, {"formula": "FrCl", "space_group": "Pm-3m", "share_of_atoms": 0.222, "formation_energy_eV_per_atom": -2.266, "structure_is_by_analogy": true}], "energy_above_that_mixture_meV_per_atom": 5}, "notes_on_the_results": {"notes": ["The relaxed crystal is itself among the listed phases, one built by analogy with a form of Cs₃ZnCl₅.", "No moments survive from a start with parallel spins.", "The band gap is direct, at Γ."]}, "run_times": {"relaxation_and_ground_state": ["The learned potential PET-MAD, first guess at the structure, which DFT may not use (18 atoms): 15 s on 4 vCPUs (Intel Xeon).", "r²SCAN+rVV10 single point, 3 runs (18 atoms): from 53 s (16 k-points) to 2.4 min (16 k-points, spin-polarised) on 4 vCPUs (Intel Xeon), summing to 4.4 min.", "r²SCAN+rVV10 relaxation (18 atoms, 16 k-points, 6 steps): 42 s on 16 vCPUs (AMD EPYC).", "r²SCAN+rVV10 single point with band energies (18 atoms, 16 k-points, bands at 37 k-points): 23 s on 16 vCPUs (Intel Xeon).", "r²SCAN+rVV10 single point with band energies (18 atoms, 16 k-points, bands at 7 k-points): 74 s on 4 vCPUs (Intel Xeon).", "r²SCAN+rVV10+SOC single point with band energies (18 atoms, 16 k-points, bands at 9 k-points): 71 s on 16 vCPUs (AMD EPYC).", "Together these used 60 vCPU-minutes."]}}